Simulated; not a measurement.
{"series": "Local modes of N_i–N_i(-1) across hosts", "what_changes": "the host", "about": "These values are gathered from the members' own records, and the series may have further members that aren't given here. A pair of members is compared in the methods that have both. The methods disagree on it if two put it in opposite orders, each by more than any stated margin, and it's otherwise too close to tell if one is within that margin. Signs are counted likewise. A percentage is null where the mean size is within the margin. Agreement between methods doesn't show that they're right.", "quantities": [{"quantity": "the harmonic wavenumber of the highest local vibrational mode of the defect's light atoms and their neighbours, in cm⁻¹", "methods_and_checks": ["Plane-wave PAW DFT in VASP, by finite displacements, in cells of 64 to 224 sites. Each method relaxes the defect itself, on one fixed lattice. A mode counts as local only outside the host's phonon bands, so a defect with none may still vibrate faster than one whose mode lies in a gap between them. Another method's value is for the mode that is highest in r²SCAN, though it may not be that method's own highest. It's r²SCAN's value times their ratio, which may be from a smaller cell or fewer k-points. A small v is a vacancy. For modes of heavier atoms, r²SCAN passed a check against 45 measured lines in semiconductors, with none in an oxide. It found no mode for one. Its harmonic values of the rest were 2.0% off on average and 9% at worst, and its changes between defects in one host were 8% off, with the right sign in 269 of the 270 that were over 3%. HSE06 was about 2% off, and PBEsol and RPBE 3 to 4% too low."], "members": [{"member": "monoclinic HfO₂", "note": "In r²SCAN it lies 148% above the host's phonon bands. The light atom with the largest share is N (50%), which is nearest to N at 1.15 Å and Hf at 2.12 Å.", "r²SCAN": 2032.0, "HSE06": 2138.0, "PBEsol": 1970.0, "RPBE": 1960.0}, {"member": "wurtzite AlN", "note": "In r²SCAN it lies 41% above the host's phonon bands. The light atom with the largest share is N (50%), which is nearest to N at 1.34 Å and Al at 1.89 Å.", "r²SCAN": 1264.0, "HSE06": 1337.0, "PBEsol": 1275.0, "RPBE": 1245.0}], "agreement": {"margin": 10.0, "all methods": {"on_each_member's_sign": {"agree": 2, "disagree": 0}, "on_each_pair's_order": {"agree": 1, "disagree": 0}}, "HSE06 against r²SCAN": {"on_each_member's_sign": {"agree": 2, "disagree": 0}, "on_each_pair's_order": {"agree": 1, "disagree": 0}, "mean_difference": 89.5, "mean_absolute_difference_as_percent_of_the_mean_size": 5.4, "mean_absolute_difference_in_changes_between_members_as_percent_of_their_mean_size": 4.3}, "PBEsol against r²SCAN": {"on_each_member's_sign": {"agree": 2, "disagree": 0}, "on_each_pair's_order": {"agree": 1, "disagree": 0}, "mean_difference": -25.5, "mean_absolute_difference_as_percent_of_the_mean_size": 2.2, "mean_absolute_difference_in_changes_between_members_as_percent_of_their_mean_size": 9.5}, "RPBE against r²SCAN": {"on_each_member's_sign": {"agree": 2, "disagree": 0}, "on_each_pair's_order": {"agree": 1, "disagree": 0}, "mean_difference": -45.5, "mean_absolute_difference_as_percent_of_the_mean_size": 2.8, "mean_absolute_difference_in_changes_between_members_as_percent_of_their_mean_size": 6.9}}}]}